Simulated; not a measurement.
{"material": "amorphous Sb₂₃As₁₂Se₆₅", "family": "chalcogenide glasses", "design": {"Ge": 0, "As": 12, "Sb": 23, "Si": 0, "Ga": 0, "chalcogens": {"Se": 100}}, "nominal_atomic_percent": {"Sb": 23, "As": 12, "Se": 65.0}, "method": "One small cell of this glass. Two learned potentials were used, both NEPs fitted to r²SCAN-D3. The second is the first, fitted further with 1,739 structures of Sb with S, Se or Te. The second quenched this cell from the melt, at the density of its own larger glasses. The first's quench, which is also among the runs, only gave the glass's own record its density. r²SCAN-D3 in the DFT code relaxed the atoms without spin, with the volume held, and HSE06 was run on the result. A gap lies between a cell's highest filled and lowest empty levels at Γ. The gap without tail states leaves about four orbitals per hundred atoms out of each band. The formation energy is from the elements' crystals, with no correction. The quench is many orders of magnitude faster than any real melt's, and the glass has no hydrogen or pores, so a deposited film may be denser or lighter. This composition may crystallise or unmix when it is really melted. The potentials' structures are approximate, which can leave the gaps a little too narrow, and the second's haven't been compared with measurements. No glass with Sb and without Ge was compared with measurements.", "check_against_measurements": "None of these values has been checked against measurements.", "atoms_in_the_cell": {"As": 9, "Sb": 19, "Se": 52}, "shows_crystalline_order": false, "formation_energy_ev_per_atom": -0.114, "r2scan_gap_ev": null, "r2scan_gap_without_tail_states_ev": 1.565, "hse06_gap_ev": null, "hse06_gap_without_tail_states_ev": 2.005, "relaxation": {"converged": true, "largest_force_left_ev_per_angstrom": 0.04}, "structure_from_the_learned_potential": {"cubic_cell_side_angstrom": 13.397, "positions_angstrom": {"As": [[4.052, 12.858, 7.69], [4.54, 6.389, 4.889], [11.759, 10.241, 7.789], [1.682, 2.838, 2.132], [8.013, 6.518, 3.496], [11.299, 9.331, 13.042], [8.099, 3.264, 9.013], [9.296, 1.623, 3.348], [11.348, 2.751, 11.011]], "Sb": [[7.809, 0.646, 8.47], [11.202, 4.274, 7.206], [9.621, 5.961, 12.605], [0.182, 7.535, 9.567], [8.325, 0.741, 12.573], [5.387, 5.639, 0.473], [7.4, 12.11, 4.639], [1.658, 9.706, 6.336], [10.982, 10.893, 3.849], [7.691, 9.823, 11.726], [2.506, 12.926, 3.312], [1.06, 5.796, 13.122], [5.053, 2.834, 11.111], [1.86, 11.454, 12.477], [12.644, 0.115, 1.099], [8.696, 8.248, 7.879], [0.51, 0.29, 9.827], [3.522, 8.196, 11.595], [12.204, 4.886, 3.442]], "Se": [[9.352, 11.826, 11.958], [13.387, 0.274, 3.594], [8.585, 10.418, 2.996], [5.875, 4.051, 8.987], [11.036, 7.3, 0.96], [3.936, 11.088, 6.05], [9.54, 8.487, 10.377], [11.983, 8.092, 6.633], [10.025, 0.039, 1.659], [1.59, 6.161, 6.834], [3.598, 2.013, 3.213], [2.705, 3.729, 0.139], [9.463, 0.198, 5.318], [7.029, 4.298, 3.283], [6.451, 10.768, 9.611], [12.764, 12.117, 11.526], [6.266, 0.504, 10.629], [7.237, 7.336, 1.333], [2.889, 13.034, 10.679], [6.386, 13.392, 0.788], [3.875, 6.641, 7.21], [1.391, 4.881, 3.4], [4.704, 10.607, 13.081], [11.228, 2.073, 8.661], [13.164, 11.604, 6.399], [5.516, 4.18, 5.075], [5.88, 0.778, 6.716], [6.853, 3.671, 12.79], [9.473, 10.629, 7.065], [11.533, 5.171, 10.951], [11.613, 8.353, 4.3], [3.845, 9.236, 3.209], [5.129, 10.821, 2.006], [2.872, 7.47, 0.636], [1.708, 10.085, 3.106], [9.731, 3.792, 0.765], [12.375, 10.704, 1.435], [0.288, 2.35, 11.434], [6.196, 8.788, 8.38], [1.675, 9.585, 8.979], [6.865, 0.834, 2.966], [1.229, 4.024, 7.754], [2.289, 0.036, 0.707], [6.617, 7.608, 5.129], [2.193, 0.741, 6.694], [0.003, 8.557, 12.052], [11.78, 2.912, 5.066], [3.088, 2.923, 6.824], [8.613, 4.184, 6.876], [12.037, 3.451, 1.241], [5.784, 6.971, 11.62], [2.141, 5.967, 10.667]]}}, "structure_relaxed_by_dft": {"cubic_cell_side_angstrom": 13.397, "positions_angstrom": {"As": [[4.083, 12.78, 7.882], [4.539, 5.704, 4.265], [11.895, 10.399, 9.336], [1.268, 3.332, 2.236], [8.082, 6.314, 3.408], [11.179, 9.16, 12.862], [8.117, 3.557, 8.879], [9.316, 1.159, 2.974], [11.546, 2.833, 10.768]], "Sb": [[7.784, 0.877, 8.269], [11.408, 4.53, 7.269], [9.261, 5.689, 12.323], [0.294, 7.117, 9.203], [8.919, 0.587, 12.524], [5.347, 5.879, 0.515], [7.934, 11.389, 4.944], [1.272, 9.914, 6.6], [11.596, 9.792, 3.746], [7.64, 9.866, 11.573], [2.378, 13.314, 3.638], [1.065, 5.791, 13.137], [4.964, 3.096, 10.821], [2.159, 11.61, 13.251], [12.86, 0.774, 1.002], [8.534, 8.405, 7.633], [0.692, 0.405, 10.271], [3.452, 8.418, 11.716], [11.558, 5.39, 3.233]], "Se": [[9.151, 11.941, 10.982], [13.158, 13.317, 3.524], [9.062, 9.763, 3.204], [5.914, 4.491, 8.858], [11.086, 6.976, 0.337], [3.726, 11.001, 6.341], [9.257, 8.363, 10.163], [11.916, 8.674, 7.672], [10.326, 13.018, 1.307], [1.427, 5.494, 6.194], [2.695, 2.7, 3.93], [2.736, 3.868, 0.371], [9.635, 13.392, 5.04], [7.099, 4.057, 3.202], [5.939, 10.401, 9.637], [12.607, 12.581, 12.009], [6.385, 0.872, 10.479], [7.624, 7.058, 1.157], [2.963, 12.889, 11.081], [6.674, 0.119, 0.381], [3.431, 6.719, 6.185], [0.753, 5.661, 2.776], [4.668, 10.617, 13.302], [11.37, 2.186, 8.376], [0.115, 11.731, 8.127], [5.883, 3.953, 5.197], [5.854, 0.482, 6.54], [6.479, 3.737, 12.864], [8.949, 10.962, 7.332], [11.277, 5.181, 10.555], [11.931, 7.444, 4.858], [3.816, 9.376, 3.346], [5.276, 10.771, 2.231], [2.474, 7.788, 0.637], [1.774, 10.549, 3.116], [9.426, 3.657, 0.6], [12.618, 9.83, 1.301], [0.481, 2.874, 11.331], [5.99, 8.506, 8.273], [2.282, 8.641, 8.613], [7.026, 0.405, 2.714], [1.631, 4.13, 8.128], [2.717, 0.421, 1.061], [6.271, 7.421, 4.548], [2.214, 0.678, 7.007], [13.142, 9.092, 11.153], [11.791, 3.41, 4.936], [3.373, 2.677, 7.607], [8.811, 4.837, 6.997], [11.723, 3.357, 1.097], [5.734, 7.174, 11.681], [2.382, 6.107, 10.841]]}}, "notes_on_the_results": {"why_null": "Values of r2scan_gap_ev and hse06_gap_ev that aren't known to be sound are left out."}, "run_times": ["the first learned potential's quench at 0.5 K/ps in LAMMPS, 4 melts to a run, 4 runs (400 atoms): 4,198 to 4,885 s each on 4 vCPUs (AMD EPYC, Intel Xeon).", "the second learned potential's quench at 0.5 K/ps in LAMMPS, 16 melts to a run: 6,777 s on 16 vCPUs (AMD EPYC).", "the second learned potential's quench of small cells in LAMMPS, 6 cells to a run: 142 s on 8 vCPUs (AMD EPYC).", "r²SCAN-D3 relaxation of the atoms in the DFT code, 6 cells to a run: 900 s on 16 vCPUs (Intel Xeon).", "HSE06 single point, 6 cells to a run: 174 s on 16 vCPUs (AMD EPYC).", "r²SCAN-D3 single point, 6 cells to a run: 169 s on 16 vCPUs (Intel Xeon)."]}